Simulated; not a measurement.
{"material": "P6₄22 TaSi₂(10-10) on I4/mmm Sr₃Ti₂O₇(001)", "family": "metals on semiconductors and insulators", "design": {"substrate": "Sr3Ti2O7", "film": "TaSi2", "fit": 1}, "method": "One abrupt interface between two stoichiometric slabs in vacuum, at 0 K, with the film strained to the substrate. Indices are on the axes of each space group's standard setting. Each crystal was relaxed beforehand in r²SCAN+rVV10 in VASP. The learned potential PET-MAD ranked its faces and endings, and with D3 chose the arrangement, and but for magnetic metals and some other magnets set the film's thinning and inner displacements and each slab's far face, which DFT holds as they are. r²SCAN+rVV10 in our DFT code (PAW, 480 eV, dipole correction) relaxed up to 6 Å on each side of the interface, and the same atoms of each slab alone, for up to three pairs of endings. The values are those of the pair with the highest work of separation less the cost of its two cuts, which is the potential's less what the bare slabs gain in DFT. Band edges are those of the unstrained bulk crystals in HSE06, plus any spin–orbit shift from r²SCAN in VASP, lined up by the atoms' potentials in each slab's middle, and followed to the interface along any field there.", "check_against_measurements": {"summary": "The barriers were compared with published measurements on 249 pairs, whatever face was measured and with a pair's two barriers related by its measured gap, and were 0.45 eV off for electrons and 0.53 for holes (root mean square), with the largest misses on wide gaps. Their differences between two substrates under one metal beat predicting none, though for electrons only narrowly without the gaps of over 5 eV, but those between two metals on one substrate didn't: they were 0.44 eV off against 0.38, though 70% of those measured at 0.2 eV or more had the right sign. The works were compared with those of 62 pairs, mostly from liquid drops on ceramics or glass and then raised by 28% (the median by which the solid metals' calculated surface energies exceed their liquids' measured surface tensions), and were 0.76 J/m² too high on average, most of all on nitrides, SiC and diamond, and their differences were worse than predicting none (1.04 against 0.54 J/m²). The dipole is unchecked. Where two metals' barriers were calculated to differ by 0.65 eV or more, the measured difference was typically a third of that, so a ranking of metals is the calculation's, and may not hold in real contacts. The 25 electron barriers that were calculated at 0.6 eV or less, with 1.5 eV or more for holes, were 0.5 eV too low on average. About a fifth of the library was added after this comparison: most of its magnets, ordered alloys and semimetals, every crystal of over 24 atoms, and those with Pr, Nd or a noble gas. Eleven electron barriers with those metals, seven of them Cr's, were then 0.77 eV off, or 0.43 without Cr on BN, which was 2.2 eV too low. Three more were stopped unfinished.", "properties": {"electron barrier": {"bar": "missed, with an error in a change of substrate of 0.63 eV, against a bar of 0.40 and 1.31 for predicting no change", "least_change_taken_as_resolved": "0.65 eV"}, "hole barrier": {"bar": "missed, with an error in a change of substrate of 0.80 eV, against a bar of 0.40 and 1.71 for predicting no change", "least_change_taken_as_resolved": "0.8 eV"}}, "failed": {"a barrier's change between two metals on one substrate": "an error of 0.44 eV, against a bar of 0.40 and 0.38 for predicting no change", "work of separation": "an error in a change of 1.04 J/m², against a bar of 0.45 and 0.54 for predicting no change"}}, "known_limit": "Against measurements of liquid metals on crystals with a gap, this method's works of separation did worse than predicting no change. They are those of ideal, clean faces, and can be many times the measured ones, above all on diamond, SiC and nitrides. Our DFT code often warns that a k-mesh, which is shifted off Γ, lacks the crystal's symmetry. For 107 bulk crystals with that warning, the HSE06 gaps were within 0.1 eV of VASP's. Its effect on the slabs is untested.", "warnings": ["Nothing tests how far the two crystals would react in time, or whether this interface could be grown. Other faces, endings or oxygen contents can give very different values."], "caution": "Some of these results are doubtful; see the notes after them.", "substrate": {"formula": "Sr3Ti2O7", "space_group": "I4/mmm", "lattice_lengths_A": [3.896, 3.896, 20.329], "face": "(001)", "cells_in_the_ending": 1, "outer_planes_before_relaxing": "SrO, TiO₂ at 2.0 Å", "on_the_relaxed_bare_face": "each element's outermost atom lies at a depth of 0.0 Å for O, 0.2 Å for Sr and 1.9 Å for Ti", "hse06_gap_eV": 3.45, "r2scan_rvv10_gap_without_spin_orbit_coupling_eV": 2.35, "spin_orbit_coupling_included": true, "bare_ionisation_energy_eV": 4.75, "bare_electron_affinity_eV": 1.3}, "film": {"formula": "TaSi2", "space_group": "P6_422", "lattice_lengths_A": [4.767, 4.767, 6.553], "face": "(10-10)", "cells_in_the_ending": 1, "outer_planes_before_relaxing": "Ta, Si₂ at 0.7 Å, Si at 1.3 Å, Ta₂ at 2.1 Å", "on_the_relaxed_bare_face": "each element's outermost atom lies at a depth of 0.0 Å for Ta and 0.3 Å for Si", "note": "The lattice lengths are the unstrained crystal's, and the bare levels the strained film's.", "bare_work_function_eV": 3.86}, "fit": "3 cells of TaSi₂(10-10) on 6 of Sr₃Ti₂O₇(001), with [1-21-3] along [010], in 91.1 Å² and 225 atoms; the film is strained by +1.4% and −4.2% in the plane and +0.8% along its normal", "values": {"electron_barrier_eV": 0.15, "hole_barrier_eV": 3.3, "work_of_separation_J_per_m2": 1.78, "shortest_distance_across_A": 1.95, "interface_dipole_eV": 2.41}, "standard_errors": {"electron_barrier_eV": 0.2, "hole_barrier_eV": 0.2, "interface_dipole_eV": 0.2}, "definitions": {"electron_barrier_eV": "The substrate's conduction edge less the Fermi level.", "hole_barrier_eV": "The Fermi level less the substrate's valence edge.", "work_of_separation_J_per_m2": "The energy to part the interface into two relaxed slabs, with the film still strained.", "shortest_distance_across_A": "The shortest distance between an atom of the substrate and one of the film.", "interface_dipole_eV": "How far joining raises the film's levels against the substrate's, from where a common vacuum level puts them.", "standard_errors": "Rough allowances for tied endings, a field in a slab, charge in r²SCAN's bands or a semimetal's gap on the k-mesh. They aren't statistical, and leave out the method's own error."}, "search": ["the learned potential PET-MAD, with D3's dispersion, relaxed 32 placings of 2 pairs of endings, and has a work of separation of 1.98 J/m² for this one", "Sr₃Ti₂O₇ ends, before relaxing and in one cell of its face, in SrO, TiO₂ at 2.0 Å", "TaSi₂ ends, before relaxing and in one cell of its face, in Ta, Si₂ at 0.7 Å, Si at 1.3 Å, Ta₂ at 2.1 Å", "TaSi₂ is chiral, and the search may have laid it in either hand"], "other_endings": ["in the same DFT with TaSi₂ ending in Si₂, Si at 0.7 Å, Ta₂ at 1.4 Å, Si at 2.2 Å, which ranks 0.15 J/m² behind: electron barrier 0.07 eV, hole barrier 3.38 eV, dipole +3.24 eV and work of separation 1.73 J/m², with a bare work function of 4.62 eV for TaSi₂ and Si–O nearest across (its joined cell's furthest atom, of Si, moved 0.53 Å; less sure, for charge in r²SCAN's own bands)"], "bonding": "shortest distance across 1.95 Å (Ta–O, the film's atom first); contacts within 1.17 times their covalent radii and 0.7 Å of both atoms' shortest: Ta–O 3.3 per nm² at 1.95–1.96 Å, Si–Sr 8.8 per nm² at 3.16–3.55 Å", "structure": {"cell_A": [[7.792, 0.0, 0.0], [0.0, 11.688, 0.0], [0.0, 0.0, 44.8]], "symbols": "O Sr Ti O O Sr O O O Ti Sr O O Sr Ti O O Sr O O O Ti Sr O O Sr Ti O O Sr O O O Ti Sr O O Sr Ti O O Sr O O O Ti Sr O O Sr Ti O O Sr O O O Ti Sr O O Sr Ti O O Sr O O O Ti Sr O O Sr Ti O O Sr O O O Ti Sr O O Sr Ti O O Sr O O O Ti Sr O O Sr Ti O O Sr O O O Ti Sr O O Sr Ti O O Sr O O O Ti Sr O O Sr Ti O O Sr O O O Ti Sr O O Sr Ti O O Sr O O O Ti Sr O Si Si Si Ta Ta Si Si Si Ta Si Si Si Ta Ta Si Si Si Ta Si Si Si Ta Ta Si Si Si Ta Si Si Si Ta Ta Si Si Si Ta Si Si Si Ta Ta Si Si Si Ta Si Si Si Ta Ta Si Si Si Ta Si Si Si Ta Ta Si Si Si Ta Si Si Si Ta Ta Si Si Si Ta Si Si Si Ta Ta Si Si Si Ta", "substrate_atoms": 144, "positions_from_the_learned_potential_A": [[3.89, 3.89, 6.54], [1.96, 1.95, 6.74], [0.01, 0.0, 8.45], [3.89, 1.95, 8.49], [1.95, 3.89, 8.49], [1.95, 1.95, 10.47], [7.79, 11.69, 10.46], [0.0, 1.95, 12.4], [1.95, 0.0, 12.4], [0.0, 0.0, 12.43], [1.95, 1.95, 14.2], [0.0, 0.0, 14.39], [1.95, 1.95, 16.67], [0.0, 0.0, 16.86], [1.95, 1.95, 18.63], [1.95, 3.9, 18.66], [3.9, 1.95, 18.66], [0.01, 0.01, 20.6], [1.95, 1.95, 20.65], [1.95, 0.04, 22.64], [0.03, 1.97, 22.63], [1.94, 1.95, 22.5], [0.05, 0.04, 24.42], [1.95, 1.95, 24.87], [3.89, 7.79, 6.54], [1.96, 5.85, 6.74], [0.01, 3.9, 8.45], [3.89, 5.84, 8.49], [1.95, 7.79, 8.49], [1.95, 5.85, 10.47], [7.79, 3.89, 10.46], [0.0, 5.84, 12.4], [1.95, 3.9, 12.4], [0.0, 3.9, 12.43], [1.95, 5.84, 14.2], [0.0, 3.9, 14.39], [1.95, 5.84, 16.67], [0.0, 3.9, 16.86], [1.95, 5.84, 18.63], [1.95, 7.79, 18.66], [3.9, 5.84, 18.66], [7.79, 3.9, 20.61], [1.89, 5.8, 20.6], [1.95, 3.86, 22.63], [7.72, 5.82, 22.71], [1.93, 5.83, 22.65], [7.7, 3.89, 24.47], [1.99, 5.88, 24.45], [3.89, 11.68, 6.54], [1.96, 9.74, 6.74], [0.01, 7.79, 8.45], [3.89, 9.74, 8.49], [1.95, 11.69, 8.49], [1.95, 9.74, 10.47], [7.79, 7.79, 10.46], [0.0, 9.74, 12.4], [1.95, 7.79, 12.4], [0.0, 7.79, 12.43], [1.95, 9.74, 14.2], [0.0, 7.79, 14.39], [1.95, 9.74, 16.67], [0.0, 7.79, 16.86], [1.95, 9.74, 18.63], [1.95, 11.69, 18.66], [3.9, 9.74, 18.66], [0.09, 7.79, 20.59], [2.01, 9.78, 20.6], [1.95, 7.79, 22.48], [7.79, 9.73, 22.52], [1.96, 9.76, 22.65], [0.1, 7.77, 24.36], [1.91, 9.7, 24.45], [7.79, 3.89, 6.54], [5.85, 1.95, 6.74], [3.9, 0.0, 8.45], [7.79, 1.95, 8.49], [5.84, 3.89, 8.49], [5.85, 1.95, 10.47], [3.89, 11.69, 10.46], [3.9, 1.95, 12.4], [5.84, 0.0, 12.4], [3.9, 0.0, 12.43], [5.84, 1.95, 14.2], [3.9, 0.0, 14.39], [5.84, 1.95, 16.67], [3.9, 0.0, 16.86], [5.84, 1.95, 18.63], [5.84, 3.9, 18.66], [7.79, 1.95, 18.66], [3.9, 0.0, 20.61], [5.85, 1.95, 20.64], [5.89, 11.64, 22.66], [3.87, 1.93, 22.64], [5.84, 1.95, 22.67], [3.99, 0.01, 24.47], [5.85, 1.95, 24.48], [7.79, 7.79, 6.54], [5.85, 5.85, 6.74], [3.9, 3.9, 8.45], [7.79, 5.84, 8.49], [5.84, 7.79, 8.49], [5.85, 5.85, 10.47], [3.89, 3.89, 10.46], [3.9, 5.84, 12.4], [5.84, 3.9, 12.4], [3.9, 3.9, 12.43], [5.84, 5.84, 14.2], [3.9, 3.9, 14.39], [5.84, 5.84, 16.67], [3.9, 3.9, 16.86], [5.84, 5.84, 18.63], [5.84, 7.79, 18.66], [7.79, 5.84, 18.66], [3.88, 3.89, 20.6], [5.87, 5.89, 20.66], [5.81, 3.95, 22.66], [3.9, 5.85, 22.53], [5.8, 5.86, 22.47], [3.84, 3.87, 24.42], [5.39, 5.91, 25.04], [7.79, 11.68, 6.54], [5.85, 9.74, 6.74], [3.9, 7.79, 8.45], [7.79, 9.74, 8.49], [5.84, 11.69, 8.49], [5.85, 9.74, 10.47], [3.89, 7.79, 10.46], [3.9, 9.74, 12.4], [5.84, 7.79, 12.4], [3.9, 7.79, 12.43], [5.84, 9.74, 14.2], [3.9, 7.79, 14.39], [5.84, 9.74, 16.67], [3.9, 7.79, 16.86], [5.84, 9.74, 18.63], [5.84, 11.69, 18.66], [7.79, 9.74, 18.66], [3.8, 7.8, 20.59], [5.81, 9.7, 20.66], [5.85, 7.79, 22.77], [3.97, 9.77, 22.72], [5.88, 9.72, 22.47], [3.79, 7.82, 24.36], [6.31, 9.68, 25.04], [5.38, 3.58, 38.26], [6.33, 0.32, 38.26], [1.96, 1.95, 37.88], [4.32, 1.59, 37.09], [7.38, 2.32, 37.08], [0.66, 0.01, 36.5], [6.08, 0.38, 35.66], [5.62, 3.53, 35.66], [7.15, 9.75, 35.06], [4.36, 1.7, 34.37], [7.34, 2.22, 34.37], [0.65, 0.01, 33.79], [5.65, 3.59, 32.98], [6.04, 0.32, 32.99], [7.15, 9.75, 32.29], [7.37, 2.31, 31.57], [4.32, 1.61, 31.57], [0.64, 0.02, 30.98], [5.67, 3.63, 30.23], [6.02, 0.28, 30.24], [1.95, 1.96, 29.67], [4.32, 1.67, 28.88], [7.37, 2.24, 28.88], [0.6, 11.66, 27.89], [5.93, 0.33, 27.46], [5.76, 3.57, 27.46], [6.85, 9.74, 26.9], [0.18, 7.48, 38.26], [1.14, 4.22, 38.26], [4.55, 5.85, 37.88], [6.92, 5.49, 37.09], [2.19, 6.22, 37.08], [3.25, 3.9, 36.5], [0.89, 4.28, 35.66], [0.43, 7.43, 35.66], [1.95, 1.96, 35.06], [6.96, 5.6, 34.37], [2.14, 6.11, 34.37], [3.25, 3.91, 33.79], [0.46, 7.48, 32.98], [0.85, 4.22, 32.99], [1.95, 1.96, 32.29], [2.17, 6.19, 31.56], [6.92, 5.51, 31.57], [3.26, 3.89, 30.98], [0.48, 7.56, 30.25], [0.86, 4.15, 30.26], [4.55, 5.83, 29.69], [6.98, 5.54, 28.89], [2.14, 6.15, 28.87], [3.3, 3.94, 27.89], [0.86, 4.13, 27.5], [0.44, 7.64, 27.49], [1.95, 1.96, 26.83], [2.78, 11.37, 38.26], [3.74, 8.12, 38.26], [7.15, 9.75, 37.88], [1.72, 9.38, 37.09], [4.79, 10.11, 37.08], [5.85, 7.8, 36.5], [3.48, 8.17, 35.66], [3.02, 11.33, 35.66], [4.55, 5.85, 35.06], [1.76, 9.49, 34.37], [4.74, 10.01, 34.37], [5.85, 7.8, 33.79], [3.05, 11.38, 32.98], [3.45, 8.11, 32.99], [4.55, 5.85, 32.29], [4.78, 10.1, 31.57], [1.73, 9.41, 31.56], [5.85, 7.8, 30.98], [3.04, 11.46, 30.26], [3.42, 8.04, 30.25], [7.15, 9.78, 29.69], [1.76, 9.45, 28.87], [4.72, 10.06, 28.89], [5.85, 7.8, 28.26], [3.47, 7.95, 27.49], [3.04, 11.46, 27.49], [4.85, 5.86, 26.89]], "relaxed_positions_A": [[3.89, 3.89, 6.54], [1.96, 1.95, 6.74], [0.01, 0.0, 8.45], [3.89, 1.95, 8.49], [1.95, 3.89, 8.49], [1.95, 1.95, 10.47], [7.79, 11.69, 10.46], [0.0, 1.95, 12.4], [1.95, 0.0, 12.4], [0.0, 0.0, 12.43], [1.95, 1.95, 14.2], [0.0, 0.0, 14.39], [1.95, 1.95, 16.67], [0.0, 0.0, 16.86], [1.95, 1.95, 18.63], [1.95, 3.9, 18.66], [3.9, 1.95, 18.66], [0.01, 0.01, 20.6], [1.95, 1.95, 20.65], [1.94, 0.04, 22.63], [0.03, 1.98, 22.63], [1.95, 1.95, 22.5], [0.04, 0.04, 24.42], [1.95, 1.95, 24.87], [3.89, 7.79, 6.54], [1.96, 5.85, 6.74], [0.01, 3.9, 8.45], [3.89, 5.84, 8.49], [1.95, 7.79, 8.49], [1.95, 5.85, 10.47], [7.79, 3.89, 10.46], [0.0, 5.84, 12.4], [1.95, 3.9, 12.4], [0.0, 3.9, 12.43], [1.95, 5.84, 14.2], [0.0, 3.9, 14.39], [1.95, 5.84, 16.67], [0.0, 3.9, 16.86], [1.95, 5.84, 18.63], [1.95, 7.79, 18.66], [3.9, 5.84, 18.66], [7.79, 3.9, 20.62], [1.89, 5.8, 20.59], [1.96, 3.86, 22.62], [7.72, 5.81, 22.7], [1.94, 5.83, 22.65], [7.71, 3.89, 24.5], [1.99, 5.89, 24.45], [3.89, 11.68, 6.54], [1.96, 9.74, 6.74], [0.01, 7.79, 8.45], [3.89, 9.74, 8.49], [1.95, 11.69, 8.49], [1.95, 9.74, 10.47], [7.79, 7.79, 10.46], [0.0, 9.74, 12.4], [1.95, 7.79, 12.4], [0.0, 7.79, 12.43], [1.95, 9.74, 14.2], [0.0, 7.79, 14.39], [1.95, 9.74, 16.67], [0.0, 7.79, 16.86], [1.95, 9.74, 18.63], [1.95, 11.69, 18.66], [3.9, 9.74, 18.66], [0.09, 7.79, 20.59], [2.01, 9.79, 20.59], [1.95, 7.79, 22.47], [7.79, 9.73, 22.5], [1.96, 9.76, 22.65], [0.09, 7.75, 24.35], [1.91, 9.7, 24.45], [7.79, 3.89, 6.54], [5.85, 1.95, 6.74], [3.9, 0.0, 8.45], [7.79, 1.95, 8.49], [5.84, 3.89, 8.49], [5.85, 1.95, 10.47], [3.89, 11.69, 10.46], [3.9, 1.95, 12.4], [5.84, 0.0, 12.4], [3.9, 0.0, 12.43], [5.84, 1.95, 14.2], [3.9, 0.0, 14.39], [5.84, 1.95, 16.67], [3.9, 0.0, 16.86], [5.84, 1.95, 18.63], [5.84, 3.9, 18.66], [7.79, 1.95, 18.66], [3.9, 0.0, 20.62], [5.84, 1.95, 20.63], [5.89, 11.64, 22.65], [3.87, 1.92, 22.63], [5.84, 1.95, 22.67], [3.98, 0.01, 24.5], [5.85, 1.95, 24.47], [7.79, 7.79, 6.54], [5.85, 5.85, 6.74], [3.9, 3.9, 8.45], [7.79, 5.84, 8.49], [5.84, 7.79, 8.49], [5.85, 5.85, 10.47], [3.89, 3.89, 10.46], [3.9, 5.84, 12.4], [5.84, 3.9, 12.4], [3.9, 3.9, 12.43], [5.84, 5.84, 14.2], [3.9, 3.9, 14.39], [5.84, 5.84, 16.67], [3.9, 3.9, 16.86], [5.84, 5.84, 18.63], [5.84, 7.79, 18.66], [7.79, 5.84, 18.66], [3.88, 3.89, 20.6], [5.88, 5.88, 20.65], [5.8, 3.95, 22.65], [3.9, 5.85, 22.5], [5.8, 5.86, 22.48], [3.85, 3.86, 24.42], [5.36, 5.93, 24.98], [7.79, 11.68, 6.54], [5.85, 9.74, 6.74], [3.9, 7.79, 8.45], [7.79, 9.74, 8.49], [5.84, 11.69, 8.49], [5.85, 9.74, 10.47], [3.89, 7.79, 10.46], [3.9, 9.74, 12.4], [5.84, 7.79, 12.4], [3.9, 7.79, 12.43], [5.84, 9.74, 14.2], [3.9, 7.79, 14.39], [5.84, 9.74, 16.67], [3.9, 7.79, 16.86], [5.84, 9.74, 18.63], [5.84, 11.69, 18.66], [7.79, 9.74, 18.66], [3.81, 7.8, 20.59], [5.81, 9.71, 20.65], [5.84, 7.79, 22.73], [3.97, 9.77, 22.7], [5.89, 9.73, 22.48], [3.8, 7.83, 24.35], [6.33, 9.66, 24.99], [5.38, 3.58, 38.32], [6.33, 0.32, 38.32], [1.96, 1.95, 37.94], [4.32, 1.59, 37.15], [7.38, 2.32, 37.15], [0.65, 0.0, 36.56], [6.08, 0.38, 35.72], [5.62, 3.53, 35.72], [7.15, 9.75, 35.12], [4.36, 1.7, 34.44], [7.34, 2.21, 34.44], [0.65, 0.01, 33.85], [5.65, 3.59, 33.05], [6.04, 0.32, 33.05], [7.14, 9.74, 32.33], [7.36, 2.3, 31.62], [4.33, 1.61, 31.62], [0.64, 0.01, 31.02], [5.69, 3.66, 30.28], [6.01, 0.25, 30.28], [1.95, 1.95, 29.7], [4.36, 1.72, 28.89], [7.34, 2.19, 28.9], [0.6, 11.65, 27.9], [5.91, 0.24, 27.47], [5.79, 3.66, 27.47], [6.87, 9.73, 26.85], [0.18, 7.48, 38.32], [1.14, 4.22, 38.32], [4.55, 5.85, 37.94], [6.92, 5.48, 37.15], [2.19, 6.21, 37.15], [3.25, 3.9, 36.56], [0.89, 4.28, 35.72], [0.43, 7.43, 35.72], [1.95, 1.95, 35.12], [6.95, 5.59, 34.44], [2.14, 6.11, 34.44], [3.25, 3.9, 33.85], [0.46, 7.48, 33.05], [0.85, 4.22, 33.05], [1.95, 1.95, 32.33], [2.17, 6.19, 31.61], [6.92, 5.5, 31.62], [3.26, 3.89, 31.02], [0.49, 7.57, 30.29], [0.84, 4.12, 30.3], [4.55, 5.83, 29.71], [7.01, 5.58, 28.92], [2.13, 6.11, 28.9], [3.31, 3.95, 27.9], [0.82, 4.08, 27.52], [0.45, 7.67, 27.5], [1.95, 1.95, 26.83], [2.78, 11.37, 38.32], [3.74, 8.12, 38.32], [7.15, 9.74, 37.94], [1.72, 9.38, 37.15], [4.79, 10.11, 37.15], [5.85, 7.8, 36.56], [3.48, 8.17, 35.72], [3.02, 11.32, 35.72], [4.55, 5.85, 35.12], [1.76, 9.49, 34.44], [4.74, 10.01, 34.44], [5.85, 7.8, 33.85], [3.05, 11.38, 33.05], [3.45, 8.11, 33.05], [4.55, 5.85, 32.33], [4.77, 10.1, 31.62], [1.73, 9.41, 31.61], [5.85, 7.8, 31.01], [3.06, 11.47, 30.3], [3.41, 8.02, 30.29], [7.15, 9.77, 29.71], [1.77, 9.48, 28.9], [4.69, 10.01, 28.92], [5.85, 7.8, 28.22], [3.45, 7.92, 27.5], [3.08, 11.52, 27.52], [4.83, 5.87, 26.85]], "largest_force_eV_per_A": 0.043}, "notes_on_the_results": {"warnings": ["The Fermi level has reached r²SCAN's own conduction band, whose carriers hold it back, so the barriers are less sure. The edges are read just behind the relaxed atoms."]}, "run_times": ["structure search with the learned potential PET-MAD and D3 (225 atoms): 601 s on 16 vCPUs (AMD EPYC).", "r²SCAN+rVV10 potentials and edges of a bulk crystal in our DFT code (12 atoms): 9 s on 16 vCPUs (AMD EPYC).", "HSE06 band edges of a bulk crystal in our DFT code (12 atoms): 14 s on 16 vCPUs (AMD EPYC).", "r²SCAN+rVV10 relaxation of a slab in our DFT code, 5 runs (81 to 225 atoms): 64 to 420 s each on 16 vCPUs (AMD EPYC, Intel Xeon).", "r²SCAN+rVV10 single point of a slab in our DFT code, 2 runs (225 atoms): 318 to 374 s each on 60 vCPUs (AMD EPYC, Intel Xeon).", "r²SCAN+rVV10 single point of a slab in our DFT code, 3 runs (81 to 144 atoms): 58 to 447 s each on 16 vCPUs (Intel Xeon)."]}